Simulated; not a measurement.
{"formula": "Fr4HBr3", "space_group": "Cmmm", "property": "band gap", "method": {"name": "HSE06, without phonons or spin–orbit coupling, but for the values that name the coupling", "program": "dft", "known_error": "In our tests on 150 semiconductors to which it gave 1 to 4 eV, HSE06 missed the measured gap by 0.3 eV on average, and was up to about 1 eV too narrow in ionic ones."}, "notes": ["The change that spin–orbit coupling makes to the gap is from HSE06 made self-consistent with it.", "Coordinates of k are in the reciprocal axes of the conventional cell.", "The remaining notes are on the crystal's structure and ground state.", "Nearly all the compounds of Fr from which the hull is built are copies of like elements' compounds, so a missing competing phase is likelier than usual."], "structure": {"cell": {"a": 10.202, "b": 14.379, "c": 5.083}, "sites": [["Fr", "4g", 0.2688, 0, 0], ["Fr", "4j", 0, 0.2631, 0.5], ["H", "2c", 0.5, 0, 0.5], ["Br", "2d", 0, 0, 0.5], ["Br", "4e", 0.25, 0.25, 0]], "relaxed_in": "r²SCAN+rVV10", "starting_structure": "a guess, made by putting other elements into another crystal's structure, with its cell estimated from like compounds, by learned potentials and a fit to DFT's volumes"}, "values": {"band_gap_eV": 3.75, "gap_type": "indirect", "valence_top_at": "zone-boundary point k = (0.5, 0.5, 0.5)", "conduction_bottom_at": "Γ", "least_direct_gap_eV": 4.06, "least_direct_gap_at": "Γ", "band_gap_with_spin_orbit_eV": 3.73, "least_direct_gap_with_spin_orbit_eV": 4.04}, "ground_state": {"method": "r²SCAN+rVV10", "program": "dft", "energy_above_hull_meV_per_atom": 62, "band_gap_eV": 3.14, "band_gap_with_spin_orbit_eV": 3.13, "magnetic_order": "none"}, "run_times": {"this_property": ["HSE06 single point, 2 runs (8 atoms): 8 s (16 k-points) and 13 s (12 k-points) on 16 vCPUs.", "HSE06+SOC single point (8 atoms, 12 k-points): 3.6 min on 32 vCPUs (Intel Xeon).", "Together these used 2.0 vCPU-hours."]}}